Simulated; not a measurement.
{"material": "Pm-3m NiAl(110) on R-3m LaSb₅O₁₂(10-14)", "family": "metals on semiconductors and insulators", "design": {"substrate": "LaSb5O12", "film": "NiAl", "fit": 1}, "method": "One abrupt interface between two stoichiometric slabs in vacuum, at 0 K, with the film strained to the substrate. Indices are on the axes of each space group's standard setting. Each crystal was relaxed beforehand in r²SCAN+rVV10 in VASP. The learned potential PET-MAD ranked its faces and endings, and with D3 chose the arrangement, and but for magnetic metals and some other magnets set the film's thinning and inner displacements and each slab's far face, which DFT holds as they are. r²SCAN+rVV10 in our DFT code (PAW, 480 eV, dipole correction) relaxed up to 6 Å on each side of the interface, and the same atoms of each slab alone, for up to three pairs of endings. The values are those of the pair with the highest work of separation less the cost of its two cuts, which is the potential's less what the bare slabs gain in DFT. That pair's bare substrate is then looked up in a table, made once beforehand, of the slabs that this library's calculations relaxed for the same cut of that face. The lowest in the same cell and on the same k-mesh is taken, unless one on another mesh, or in a smaller cell that tiles this one, is clearly lower. Any with more paired anions is passed over. The table's slab is run as it stands, in this cell and on this k-mesh, and here it's 0.29 J/m² lower than the search's own. So the work of separation, the substrate's bare levels and the dipole are that slab's. The bare film is the search's own, and may not be its lowest. The field that carries the joined cell's band edges to the interface is still fitted with the search's own slab. Band edges are those of the unstrained bulk crystals in HSE06, plus any spin–orbit shift, lined up by the atoms' potentials in each slab's middle, and followed to the interface along any field there. The spin–orbit shifts of LaSb₅O₁₂ are from r²SCAN in VASP.", "check_against_measurements": {"summary": "The barriers were compared with published measurements on 249 pairs, whatever face was measured and with a pair's two barriers related by its measured gap, and were 0.45 eV off for electrons and 0.53 for holes (root mean square), with the largest misses on wide gaps. Their differences between two substrates under one metal beat predicting none, though for electrons only narrowly without the gaps of over 5 eV, but those between two metals on one substrate didn't: they were 0.44 eV off against 0.38, though 70% of those measured at 0.2 eV or more had the right sign. The works were compared with those of 62 pairs, mostly from liquid drops on ceramics or glass and then raised by 28% (the median by which the solid metals' calculated surface energies exceed their liquids' measured surface tensions), and were 0.76 J/m² too high on average, most of all on nitrides, SiC and diamond, and their differences were worse than predicting none (1.04 against 0.54 J/m²). The dipole is unchecked. Where two metals' barriers were calculated to differ by 0.65 eV or more, the measured difference was typically a third of that, so a ranking of metals is the calculation's, and may not hold in real contacts. The 25 electron barriers that were calculated at 0.6 eV or less, with 1.5 eV or more for holes, were 0.5 eV too low on average. About a fifth of the library was added after this comparison: most of its magnets, ordered alloys and semimetals, every crystal of over 24 atoms, and those with Pr, Nd or a noble gas. Eleven electron barriers with those metals, seven of them Cr's, were then 0.77 eV off, or 0.43 without Cr on BN, which was 2.2 eV too low. Three more were stopped unfinished.", "properties": {"electron barrier": {"bar": "missed, with an error in a change of substrate of 0.63 eV, against a bar of 0.40 and 1.31 for predicting no change", "least_change_taken_as_resolved": "0.65 eV"}, "hole barrier": {"bar": "missed, with an error in a change of substrate of 0.80 eV, against a bar of 0.40 and 1.71 for predicting no change", "least_change_taken_as_resolved": "0.8 eV"}}, "failed": {"a barrier's change between two metals on one substrate": "an error of 0.44 eV, against a bar of 0.40 and 0.38 for predicting no change", "work of separation": "an error in a change of 1.04 J/m², against a bar of 0.45 and 0.54 for predicting no change"}}, "known_limit": "Against measurements of liquid metals on crystals with a gap, this method's works of separation did worse than predicting no change. They are those of ideal, clean faces, and can be many times the measured ones, above all on diamond, SiC and nitrides.", "warnings": ["Nothing tests how far the two crystals would react in time, or whether this interface could be grown. Other faces, endings or oxygen contents can give very different values."], "caution": "Some of these results are doubtful; see the notes after them.", "substrate": {"formula": "LaSb5O12", "space_group": "R-3m", "lattice_lengths_A": [7.285, 7.285, 16.403], "face": "(10-14)", "cells_in_the_ending": 1, "outer_planes_before_relaxing": "O, Sb at 0.7 Å, SbO₃ at 1.2 Å, LaSbO₄ at 2.5 Å (the cut goes through a plane of O₃, and leaves it partly filled, with O)", "on_the_relaxed_bare_face": "each element's outermost atom lies at a depth of 0.0 Å for O, 0.6 Å for Sb and 2.1 Å for La", "hse06_gap_eV": 4.7, "r2scan_rvv10_gap_without_spin_orbit_coupling_eV": 3.91, "spin_orbit_coupling_included": true, "bare_ionisation_energy_eV": 8.49, "bare_electron_affinity_eV": 3.79}, "film": {"formula": "NiAl", "space_group": "Pm-3m", "lattice_lengths_A": [2.857, 2.857, 2.857], "face": "(110)", "cells_in_the_ending": 1, "outer_planes_before_relaxing": "NiAl, NiAl at 2.0 Å", "on_the_relaxed_bare_face": "each element's outermost atom lies at a depth of 0.0 Å for Al and 0.1 Å for Ni", "note": "The lattice lengths are the unstrained crystal's, and the bare levels the strained film's.", "bare_work_function_eV": 4.93}, "fit": "6 cells of NiAl(110) on 1 of LaSb₅O₁₂(10-14), with [1-12] along [1-210], in 73.1 Å² and 180 atoms; the film is strained by +4.1% and +1.4% in the plane and −1.4% along its normal", "values": {"electron_barrier_eV": 1.34, "hole_barrier_eV": 3.37, "work_of_separation_J_per_m2": 2.03, "shortest_distance_across_A": 1.77, "interface_dipole_eV": -0.2}, "standard_errors": {}, "definitions": {"electron_barrier_eV": "The substrate's conduction edge less the Fermi level.", "hole_barrier_eV": "The Fermi level less the substrate's valence edge.", "work_of_separation_J_per_m2": "The energy to part the interface into two relaxed slabs, with the film still strained.", "shortest_distance_across_A": "The shortest distance between an atom of the substrate and one of the film.", "interface_dipole_eV": "How far joining raises the film's levels against the substrate's, from where a common vacuum level puts them."}, "search": ["the learned potential PET-MAD, with D3's dispersion, relaxed 32 placings, and has a work of separation of 2.40 J/m² for this one, against its own bare slabs", "LaSb₅O₁₂ ends, before relaxing and in one cell of its face, in O, Sb at 0.7 Å, SbO₃ at 1.2 Å, LaSbO₄ at 2.5 Å (the cut goes through a plane of O₃, and leaves it partly filled, with O)", "NiAl ends, before relaxing and in one cell of its face, in NiAl, NiAl at 2.0 Å"], "other_endings": [], "bonding": "shortest distance across 1.77 Å (Al–O, the film's atom first); contacts within 1.17 times their covalent radii and 0.7 Å of both atoms' shortest: Al–O 9.6 per nm² at 1.77–1.86 Å, Ni–O 4.1 per nm² at 1.91–2.16 Å, Ni–Sb 2.7 per nm² at 2.51–2.56 Å, Ni–La 1.4 per nm² at 3.73 Å, Al–La 1.4 per nm² at 3.83 Å", "structure": {"cell_A": [[7.285, 0.0, 0.0], [0.0, 10.033, 0.0], [0.0, 0.0, 46.08]], "symbols": "O Sb Sb O O O O O La Sb O O O O O O Sb Sb Sb Sb O O O O O O La Sb O O O O O O Sb Sb Sb Sb O O O O O O La Sb O O O O O O Sb Sb Sb Sb O O O O O O La Sb O O O O O O Sb Sb Sb Sb O O O O O O La Sb O O O O O O Sb Sb Sb Sb O O O O O O La Sb O O O O O Sb Sb O Ni Al Ni Al Ni Al Ni Al Ni Al Ni Al Ni Al Ni Al Ni Al Ni Al Ni Al Ni Al Ni Al Ni Al Ni Al Ni Al Ni Al Ni Al Ni Al Ni Al Ni Al Ni Al Ni Al Ni Al Ni Al Ni Al Ni Al Ni Al Ni Al Ni Al Ni Al Ni Al Ni Al Ni Al Ni Al Ni Al", "substrate_atoms": 108, "positions_from_the_learned_potential_A": [[6.77, 6.85, 6.58], [1.39, 6.34, 6.86], [0.01, 2.06, 7.55], [0.04, 0.13, 7.48], [1.69, 7.93, 7.91], [6.15, 7.58, 7.67], [1.46, 2.24, 8.85], [5.78, 2.18, 8.81], [3.76, 3.84, 9.06], [0.1, 8.7, 8.78], [5.61, 5.07, 8.85], [1.35, 5.14, 8.45], [3.63, 1.2, 9.81], [5.93, 9.45, 9.95], [1.36, 9.51, 10.09], [0.04, 7.25, 10.16], [7.19, 5.26, 9.96], [5.44, 1.25, 10.55], [1.82, 1.32, 10.59], [3.64, 7.37, 10.95], [3.58, 5.37, 10.95], [4.99, 3.12, 11.14], [2.27, 3.16, 11.14], [7.26, 1.45, 11.3], [5.09, 7.43, 12.29], [2.22, 7.48, 12.31], [0.01, 8.92, 12.27], [3.64, 3.92, 12.34], [2.19, 0.46, 12.34], [5.05, 0.38, 12.29], [0.0, 6.42, 13.29], [2.27, 4.72, 13.49], [5.01, 4.72, 13.49], [3.64, 2.5, 13.69], [3.64, 0.52, 13.69], [1.82, 6.57, 14.03], [5.46, 6.57, 14.03], [0.0, 2.58, 14.38], [0.0, 0.6, 14.38], [1.37, 8.41, 14.58], [5.91, 8.41, 14.58], [3.64, 6.71, 14.78], [1.44, 2.69, 15.73], [5.85, 2.69, 15.73], [3.64, 4.2, 15.75], [-0.0, 9.21, 15.75], [5.85, 5.7, 15.77], [1.44, 5.7, 15.77], [3.64, 1.68, 16.72], [5.91, 10.01, 16.93], [1.37, 10.01, 16.93], [-0.0, 7.79, 17.13], [-0.0, 5.81, 17.13], [5.46, 1.82, 17.47], [1.82, 1.82, 17.47], [3.64, 7.87, 17.81], [3.64, 5.89, 17.82], [5.01, 3.67, 18.02], [2.27, 3.67, 18.02], [0.0, 1.97, 18.22], [5.08, 7.98, 19.17], [2.2, 7.98, 19.17], [-0.0, 9.49, 19.19], [3.64, 4.47, 19.19], [2.2, 0.96, 19.21], [5.08, 0.96, 19.21], [-0.0, 6.97, 20.16], [2.27, 5.27, 20.37], [5.01, 5.27, 20.37], [3.64, 3.05, 20.57], [3.64, 1.07, 20.57], [1.82, 7.11, 20.91], [5.46, 7.11, 20.91], [-0.0, 3.13, 21.25], [0.0, 1.15, 21.25], [1.37, 8.96, 21.46], [5.91, 8.96, 21.46], [3.64, 7.26, 21.66], [1.5, 3.14, 22.51], [5.91, 3.29, 22.71], [3.65, 4.74, 22.62], [0.02, 9.75, 22.62], [5.82, 6.28, 22.68], [1.46, 6.21, 22.64], [3.66, 2.17, 23.63], [5.97, 0.5, 23.86], [1.39, 0.52, 23.86], [0.13, 8.31, 24.04], [0.03, 6.31, 23.96], [5.46, 2.36, 24.41], [1.82, 2.41, 24.3], [3.83, 8.43, 25.05], [3.67, 6.48, 24.99], [4.91, 4.12, 25.11], [2.2, 4.28, 24.68], [0.01, 2.47, 25.15], [5.47, 8.4, 26.24], [2.5, 8.77, 26.53], [0.13, 0.02, 25.97], [3.43, 4.92, 26.23], [2.22, 1.73, 26.15], [5.14, 1.31, 26.12], [2.13, 6.73, 28.51], [5.14, 5.58, 27.63], [4.07, 3.1, 28.19], [3.66, 1.28, 27.43], [6.54, 6.97, 27.26], [4.33, 8.57, 28.79], [6.58, 0.69, 39.38], [6.58, 3.2, 39.5], [5.36, 2.36, 37.45], [0.5, 1.52, 37.5], [6.57, 0.69, 35.51], [6.57, 3.2, 35.5], [5.33, 2.37, 33.49], [0.48, 1.52, 33.52], [6.49, 0.69, 31.53], [6.53, 3.18, 31.54], [5.41, 2.28, 29.61], [0.44, 1.57, 29.48], [6.58, 5.7, 39.38], [6.58, 8.21, 39.5], [5.36, 7.38, 37.45], [0.5, 6.54, 37.5], [6.57, 5.71, 35.51], [6.57, 8.21, 35.5], [5.39, 7.36, 33.52], [0.5, 6.53, 33.53], [6.58, 5.7, 31.46], [6.65, 8.24, 31.57], [5.66, 7.35, 29.65], [0.72, 6.6, 29.65], [1.72, 2.36, 39.38], [1.72, 4.87, 39.5], [0.5, 4.03, 37.45], [2.93, 3.19, 37.5], [1.72, 2.36, 35.51], [1.72, 4.87, 35.5], [0.49, 4.01, 33.51], [2.94, 3.2, 33.5], [1.69, 2.31, 31.55], [1.71, 4.86, 31.59], [0.45, 4.02, 29.72], [2.83, 3.25, 29.56], [1.72, 7.38, 39.38], [1.72, 9.88, 39.5], [0.5, 9.05, 37.45], [2.93, 8.21, 37.5], [1.72, 7.38, 35.51], [1.72, 9.88, 35.5], [0.51, 9.05, 33.55], [2.96, 8.23, 33.56], [1.77, 7.39, 31.67], [1.7, 9.83, 31.55], [0.48, 9.16, 29.55], [2.63, 8.42, 28.3], [4.15, 4.03, 39.38], [4.15, 6.54, 39.5], [2.93, 5.7, 37.45], [5.36, 4.87, 37.5], [4.14, 4.03, 35.51], [4.15, 6.54, 35.5], [2.95, 5.7, 33.52], [5.37, 4.87, 33.51], [4.16, 4.07, 31.46], [4.2, 6.57, 31.54], [3.0, 5.61, 29.8], [5.38, 4.8, 29.28], [4.15, 9.05, 39.38], [4.15, 1.52, 39.5], [2.93, 0.69, 37.45], [5.36, 9.88, 37.5], [4.14, 9.05, 35.51], [4.15, 1.52, 35.5], [2.91, 0.71, 33.52], [5.35, 9.89, 33.53], [4.18, 9.04, 31.62], [4.09, 1.5, 31.49], [2.67, 0.65, 29.59], [5.39, 9.83, 29.52]], "relaxed_positions_A": [[6.77, 6.85, 6.58], [1.39, 6.34, 6.86], [0.01, 2.06, 7.55], [0.04, 0.13, 7.48], [1.69, 7.93, 7.91], [6.15, 7.58, 7.67], [1.46, 2.24, 8.85], [5.78, 2.18, 8.81], [3.76, 3.84, 9.06], [0.1, 8.7, 8.78], [5.61, 5.07, 8.85], [1.35, 5.14, 8.45], [3.63, 1.2, 9.81], [5.93, 9.45, 9.95], [1.36, 9.51, 10.09], [0.04, 7.25, 10.16], [7.19, 5.26, 9.96], [5.44, 1.25, 10.55], [1.82, 1.32, 10.59], [3.64, 7.37, 10.95], [3.58, 5.37, 10.95], [4.99, 3.12, 11.14], [2.27, 3.16, 11.14], [7.26, 1.45, 11.3], [5.09, 7.43, 12.29], [2.22, 7.48, 12.31], [0.01, 8.92, 12.27], [3.64, 3.92, 12.34], [2.19, 0.46, 12.34], [5.05, 0.38, 12.29], [0.0, 6.42, 13.29], [2.27, 4.72, 13.49], [5.01, 4.72, 13.49], [3.64, 2.5, 13.69], [3.64, 0.52, 13.69], [1.82, 6.57, 14.03], [5.46, 6.57, 14.03], [0.0, 2.58, 14.38], [0.0, 0.6, 14.38], [1.37, 8.41, 14.58], [5.91, 8.41, 14.58], [3.64, 6.71, 14.78], [1.44, 2.69, 15.73], [5.85, 2.69, 15.73], [3.64, 4.2, 15.75], [0.0, 9.21, 15.75], [5.85, 5.7, 15.77], [1.44, 5.7, 15.77], [3.64, 1.68, 16.72], [5.91, 10.01, 16.93], [1.37, 10.01, 16.93], [0.0, 7.79, 17.13], [0.0, 5.81, 17.13], [5.46, 1.82, 17.47], [1.82, 1.82, 17.47], [3.64, 7.87, 17.81], [3.64, 5.89, 17.82], [5.01, 3.67, 18.02], [2.27, 3.67, 18.02], [0.0, 1.97, 18.22], [5.08, 7.98, 19.17], [2.2, 7.98, 19.17], [0.0, 9.49, 19.19], [3.64, 4.47, 19.19], [2.2, 0.96, 19.21], [5.08, 0.96, 19.21], [0.0, 6.97, 20.16], [2.27, 5.27, 20.37], [5.01, 5.27, 20.37], [3.64, 3.05, 20.57], [3.64, 1.07, 20.57], [1.82, 7.11, 20.91], [5.46, 7.11, 20.91], [0.0, 3.13, 21.25], [0.0, 1.15, 21.25], [1.37, 8.96, 21.46], [5.91, 8.96, 21.46], [3.64, 7.26, 21.66], [1.49, 3.16, 22.51], [5.91, 3.29, 22.69], [3.66, 4.75, 22.66], [0.01, 9.76, 22.62], [5.84, 6.28, 22.67], [1.45, 6.23, 22.63], [3.67, 2.2, 23.6], [5.96, 0.52, 23.82], [1.39, 0.53, 23.82], [0.1, 8.33, 24.03], [0.02, 6.32, 23.97], [5.46, 2.38, 24.4], [1.83, 2.41, 24.3], [3.81, 8.44, 25.07], [3.69, 6.49, 24.98], [4.91, 4.14, 25.07], [2.22, 4.28, 24.69], [0.02, 2.48, 25.11], [5.44, 8.43, 26.26], [2.45, 8.72, 26.53], [0.14, 0.04, 25.97], [3.46, 4.95, 26.24], [2.23, 1.67, 26.1], [5.15, 1.36, 26.09], [2.1, 6.74, 28.54], [5.17, 5.56, 27.59], [3.97, 3.08, 28.14], [3.67, 1.25, 27.42], [6.54, 7.02, 27.29], [4.31, 8.6, 28.79], [6.59, 0.66, 39.4], [6.59, 3.17, 39.52], [5.37, 2.34, 37.47], [0.51, 1.5, 37.52], [6.58, 0.67, 35.53], [6.58, 3.17, 35.52], [5.33, 2.34, 33.48], [0.47, 1.49, 33.53], [6.48, 0.69, 31.51], [6.53, 3.17, 31.55], [5.4, 2.34, 29.58], [0.4, 1.58, 29.47], [6.59, 5.68, 39.4], [6.59, 8.19, 39.52], [5.37, 7.35, 37.47], [0.51, 6.52, 37.52], [6.58, 5.68, 35.53], [6.58, 8.19, 35.52], [5.4, 7.35, 33.54], [0.51, 6.51, 33.54], [6.6, 5.71, 31.5], [6.65, 8.24, 31.59], [5.64, 7.38, 29.66], [0.7, 6.57, 29.68], [1.73, 2.34, 39.4], [1.73, 4.84, 39.52], [0.51, 4.01, 37.47], [2.94, 3.17, 37.52], [1.73, 2.34, 35.53], [1.73, 4.84, 35.52], [0.5, 4.0, 33.52], [2.95, 3.19, 33.5], [1.65, 2.29, 31.55], [1.74, 4.84, 31.59], [0.45, 4.02, 29.74], [2.82, 3.2, 29.57], [1.73, 7.35, 39.4], [1.73, 9.86, 39.52], [0.51, 9.02, 37.47], [2.94, 8.19, 37.52], [1.73, 7.35, 35.53], [1.73, 9.86, 35.52], [0.52, 9.02, 33.59], [2.97, 8.21, 33.57], [1.77, 7.37, 31.69], [1.68, 9.81, 31.57], [0.45, 9.15, 29.57], [2.59, 8.42, 28.32], [4.16, 4.01, 39.4], [4.16, 6.52, 39.52], [2.94, 5.68, 37.47], [5.37, 4.84, 37.52], [4.15, 4.01, 35.53], [4.16, 6.52, 35.52], [2.96, 5.7, 33.53], [5.37, 4.84, 33.51], [4.2, 4.07, 31.43], [4.21, 6.56, 31.54], [3.02, 5.59, 29.77], [5.44, 4.87, 29.29], [4.16, 9.02, 39.4], [4.16, 1.5, 39.52], [2.94, 0.66, 37.47], [5.37, 9.86, 37.52], [4.15, 9.03, 35.53], [4.16, 1.5, 35.52], [2.91, 0.71, 33.53], [5.36, 9.88, 33.54], [4.17, 9.04, 31.62], [4.07, 1.5, 31.47], [2.58, 0.62, 29.6], [5.37, 9.85, 29.52]], "largest_force_eV_per_A": 0.076}, "notes_on_the_results": {"warnings": ["LaSb₅O₁₂'s bare levels, and so the dipole, are those of its partly filled plane, and may be far from a real surface's. So may the line-up, where the crystals hardly bond.", "The joined cell has rearranged, moving an atom of O in LaSb₅O₁₂ by 1.6 Å and an atom of Al in NiAl by 1.3 Å, and another search could end elsewhere.", "The crystals have begun to react or mix, and the values include that. These atoms have lost at least half of their shortest bonds to their own crystal, and are bonded to the other: 3 O of LaSb₅O₁₂ (from Sb to Al) and 1 Al of NiAl (from Ni to O).", "Alone, the slab of LaSb₅O₁₂ has rearranged, moving an atom of O by 3.2 Å. Its bare levels are that slab's, and the work is measured against it.", "The method joins the film to the table's slab again only where under 0.5 J/m² of work is left, so this joined cell is the search's own, and may not be the lowest. A lower one would have a higher work, and could have another line-up and dipole.", "The comparison with measurements had each search's own bare slabs and joined cell, so it doesn't test a work that is found this way."]}, "run_times": ["structure search with the learned potential PET-MAD and D3 (180 atoms): 675 s on 16 vCPUs (AMD EPYC).", "r²SCAN+rVV10 potentials and edges of a bulk crystal in our DFT code (18 atoms): 7 s on 16 vCPUs (AMD EPYC).", "HSE06 band edges of a bulk crystal in our DFT code (18 atoms): 17 s on 16 vCPUs (AMD EPYC).", "r²SCAN+rVV10 relaxation of a slab in our DFT code, 3 runs (72 to 180 atoms): 56 to 703 s each on 16 vCPUs (AMD EPYC, Intel Xeon).", "r²SCAN+rVV10 single point of a slab in our DFT code (180 atoms): 550 s on 60 vCPUs (Intel Xeon).", "r²SCAN+rVV10 single point of a slab in our DFT code, 2 runs (72 to 108 atoms): 239 to 265 s each on 16 vCPUs (Intel Xeon).", "r²SCAN+rVV10 single point of the table's slab in our DFT code (108 atoms): 222 s on 16 vCPUs (Intel Xeon).", "HSE06 band edges of LaSb₅O₁₂, at listed points and over the zone, in our DFT code (18 atoms): 48 s on 16 vCPUs (Intel Xeon)."]}